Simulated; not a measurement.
{"series": "Wet etching by OH⁻, with 3 further water molecules: Si–SiH₃, with H or OH on the centre", "what_changes": "the number of OH groups on the centre", "about": "These values are gathered from the members' own records, and the series may have further members that aren't given here. A pair of members is compared in the methods that have both. The methods disagree on it if two put it in opposite orders, each by more than any stated margin, and it's otherwise too close to tell if one is within that margin. Signs are counted likewise. A percentage is null where the mean size is within the margin. Agreement between methods doesn't show that they're right.", "quantities": [{"quantity": "the free-energy barrier at 25 °C, in kJ/mol, as the largest rise from the separate reactants, their complex or an intermediate", "methods_and_checks": ["Each cluster is a free molecule, whose name gives the bond that breaks after a dash, or as atoms 1 and 2 of its SMILES, and one step's rate isn't a film's etch rate. The functionals' values are def2-TZVPD single points by PySCF 2.15.1, in SMD water unless another continuum is named, on B3LYP-D4's structures, which a learned potential proposed, and with B3LYP-D4's vibrations. Any CCSD(T) is Psi4 1.11's DLPNO, with MP2's correction to the basis limit and ωB97M-V's solvation. The separate reactants are the cluster alone, and the etchant with its waters, each at 1 mol/L but for water, which is pure. Every method's barrier is along the path whose top is the lowest found by ωB97M-V, though it may start from a minimum beside that path, and every method's highest free energy is on that same path, which needn't be the lowest by the other methods. These calculations missed their check against measurements. ωB97M-V's barriers are 13 kJ/mol (17%) off on average for molecules in water, and order 49 of 53 clearly different pairs rightly, but its differences are about as far off as the measured ones are large. Against films' etch rates it's 27 kJ/mol (30%) off for Si, Ge and their compounds, and 44 (54%) too low for metals' oxides. It orders only 24 of 35 clear pairs of films rightly, and wrongly makes nitride faster than silica in dilute HF, and Ge slower than Si in H₂O₂.", "Water's own path also runs in such a bath, so a barrier above water's doesn't mean that this etchant slows the step."], "members": [{"member": "SiH₃–SiH₃", "note": "Associative.", "ωB97M-V": 50.4, "PBE0-D3(BJ)": 53.5, "r²SCAN-D4": 49.5, "LC-ωPBE-D3(BJ)": 57.0, "CCSD(T)": 56.0, "ωB97M-V in C-PCM": 43.5}, {"member": "SiH₂(OH)–SiH₃", "note": "Associative.", "ωB97M-V": 50.0, "PBE0-D3(BJ)": 53.0, "r²SCAN-D4": 50.1, "LC-ωPBE-D3(BJ)": 51.5, "CCSD(T)": 58.5, "ωB97M-V in C-PCM": 47.8}, {"member": "SiH(OH)₂–SiH₃", "note": "Associative.", "ωB97M-V": 38.4, "PBE0-D3(BJ)": 46.0, "r²SCAN-D4": 42.6, "LC-ωPBE-D3(BJ)": 39.9, "CCSD(T)": 43.2, "ωB97M-V in C-PCM": 39.2}, {"member": "Si(OH)₃–SiH₃", "note": "Associative.", "ωB97M-V": 45.4, "PBE0-D3(BJ)": 53.9, "r²SCAN-D4": 49.3, "LC-ωPBE-D3(BJ)": 49.2, "CCSD(T)": 51.3, "ωB97M-V in C-PCM": 47.2}], "agreement": {"margin": 4.0, "all methods": {"on_each_member's_sign": {"agree": 4, "disagree": 0}, "on_each_pair's_order": {"agree": 3, "disagree": 1, "too_close_to_tell": 2}}, "PBE0-D3(BJ) against ωB97M-V": {"on_each_member's_sign": {"agree": 4, "disagree": 0}, "on_each_pair's_order": {"agree": 3, "disagree": 0, "too_close_to_tell": 3}, "mean_difference": 5.55, "mean_absolute_difference_as_percent_of_the_mean_size": 12.1, "mean_absolute_difference_in_changes_between_members_as_percent_of_their_mean_size": 51.7}, "r²SCAN-D4 against ωB97M-V": {"on_each_member's_sign": {"agree": 4, "disagree": 0}, "on_each_pair's_order": {"agree": 3, "disagree": 0, "too_close_to_tell": 3}, "mean_difference": 1.83, "mean_absolute_difference_as_percent_of_the_mean_size": 4.9, "mean_absolute_difference_in_changes_between_members_as_percent_of_their_mean_size": 47.0}, "LC-ωPBE-D3(BJ) against ωB97M-V": {"on_each_member's_sign": {"agree": 4, "disagree": 0}, "on_each_pair's_order": {"agree": 4, "disagree": 0, "too_close_to_tell": 2}, "mean_difference": 3.35, "mean_absolute_difference_as_percent_of_the_mean_size": 7.3, "mean_absolute_difference_in_changes_between_members_as_percent_of_their_mean_size": 43.3}, "CCSD(T) against ωB97M-V": {"on_each_member's_sign": {"agree": 4, "disagree": 0}, "on_each_pair's_order": {"agree": 5, "disagree": 0, "too_close_to_tell": 1}, "mean_difference": 6.2, "mean_absolute_difference_as_percent_of_the_mean_size": 13.5, "mean_absolute_difference_in_changes_between_members_as_percent_of_their_mean_size": 28.1}, "ωB97M-V in C-PCM against ωB97M-V": {"on_each_member's_sign": {"agree": 4, "disagree": 0}, "on_each_pair's_order": {"agree": 3, "disagree": 0, "too_close_to_tell": 3}, "mean_difference": -1.62, "mean_absolute_difference_as_percent_of_the_mean_size": 6.4, "mean_absolute_difference_in_changes_between_members_as_percent_of_their_mean_size": 71.7}}}, {"quantity": "the path's highest free energy above the separate reactants at 25 °C, in kJ/mol", "methods_and_checks": ["Each cluster is a free molecule, whose name gives the bond that breaks after a dash, or as atoms 1 and 2 of its SMILES, and one step's rate isn't a film's etch rate. The functionals' values are def2-TZVPD single points by PySCF 2.15.1, in SMD water unless another continuum is named, on B3LYP-D4's structures, which a learned potential proposed, and with B3LYP-D4's vibrations. Any CCSD(T) is Psi4 1.11's DLPNO, with MP2's correction to the basis limit and ωB97M-V's solvation. The separate reactants are the cluster alone, and the etchant with its waters, each at 1 mol/L but for water, which is pure. Every method's barrier is along the path whose top is the lowest found by ωB97M-V, though it may start from a minimum beside that path, and every method's highest free energy is on that same path, which needn't be the lowest by the other methods. These calculations missed their check against measurements. ωB97M-V's barriers are 13 kJ/mol (17%) off on average for molecules in water, and order 49 of 53 clearly different pairs rightly, but its differences are about as far off as the measured ones are large. Against films' etch rates it's 27 kJ/mol (30%) off for Si, Ge and their compounds, and 44 (54%) too low for metals' oxides. It orders only 24 of 35 clear pairs of films rightly, and wrongly makes nitride faster than silica in dilute HF, and Ge slower than Si in H₂O₂.", "Water's own path also runs in such a bath, so a barrier above water's doesn't mean that this etchant slows the step."], "members": [{"member": "SiH₃–SiH₃", "ωB97M-V": 50.4, "PBE0-D3(BJ)": 53.5, "r²SCAN-D4": 49.5, "LC-ωPBE-D3(BJ)": 57.0, "CCSD(T)": 56.0, "ωB97M-V in C-PCM": 43.5}, {"member": "SiH₂(OH)–SiH₃", "PBE0-D3(BJ)": 42.2, "r²SCAN-D4": 33.4, "LC-ωPBE-D3(BJ)": 47.7, "CCSD(T)": 46.5, "ωB97M-V in C-PCM": 33.4}, {"member": "SiH(OH)₂–SiH₃", "ωB97M-V": 28.4, "PBE0-D3(BJ)": 32.6, "r²SCAN-D4": 23.9, "LC-ωPBE-D3(BJ)": 36.2, "CCSD(T)": 34.2, "ωB97M-V in C-PCM": 26.2}, {"member": "Si(OH)₃–SiH₃", "ωB97M-V": 31.3, "PBE0-D3(BJ)": 36.2, "r²SCAN-D4": 27.8, "LC-ωPBE-D3(BJ)": 40.4, "CCSD(T)": 37.2, "ωB97M-V in C-PCM": 26.9}]}]}